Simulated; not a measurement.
{"film": "amorphous In–La oxide (In:La = 5:1)", "defect": "an oxygen vacancy", "series": "Oxygen vacancies in amorphous In–La oxide (In:La = 5:1), from site to site", "method": "Plane-wave PAW DFT in our DFT code, at the one k-point (¼, ¼, ¼) and at the film's own fixed lattice. r²SCAN found the structures, with the middle of a smooth cutoff at 330 eV in the searches and then at 540 eV. HSE06, DD-PBE0 and HISS are single points at those structures, at 510 eV. DD-PBE0 has 1/ε∞ = 0.245 of exact exchange, by the film's calculated ε∞, and HISS is a double range-separated hybrid. An even number of electrons was relaxed without spin, and then tested for a lower magnetic state in r²SCAN, but in the hybrids only at saddles with a narrow gap. \"HSE06, relaxed\" is no single point, but has each structure converged again in HSE06. At each charge DFT relaxed starting structures about the site, and for a full shell that stayed there a learned potential proposed more. The lowest form at the site was taken, which needn't be the lowest in the cell. Where hops were searched, it then settled, step by step, into any lower minimum that it reaches with its electrons kept, either over less than 0.2 eV or, if that minimum is no hop away, by a way no higher than its lowest hop. Values are for the settled form unless they say otherwise. A vacancy lies at that O site of the perfect film which is left over when all O are matched to those by the least movement, so it can move while trapped electrons stay on some of the same metals. An ionised one often settles at another site, and its main level then includes that move. Annealing, which wasn't done, would let an ionised one find lower sites and the glass close up further about it, and so raise its levels. Where no other start held two electrons, some moved metals or an O by 1 to 3 Å to make room for them, and how fast such a form arises is unknown. A hop moves an O or H by over 1.5 Å to another site, or changes what an H is bonded to. It keeps any trapped electrons at every minimum and saddle on its way, and in r²SCAN has a barrier back of at least 0.15 eV. Its barrier is r²SCAN's highest saddle over the start, with no zero-point energy or correction for images. Where it has several, those within 0.1 eV of that one were tested too, and some lower ones, as where its prefactor is large. Its rate adds the waiting time over any of them that lengthens the wait by a quarter or more in some method. An untested one may still be the slowest. A rate is along that one way, and counts no time in any minimum but the start. A hop's end may fall further. A single hop may be undone, so these aren't the activation energies of diffusion. Climbing-image nudged elastic bands (NEBs) ran towards the likeliest neighbouring minima. A saddle was sought at each hump, and any that converged was relaxed down both sides, until saddles, or NEBs with no hump, joined the two ends, or a few rounds had run. The lowest hops found are given, with each sort of end in turn. Rates are from harmonic transition-state theory with quantum modes and no thermal expansion, times Skodje and Truhlar's tunnelling factor for a parabolic barrier. A prefactor is one saddle's rate divided by exp(−barrier/kT), so it includes the zero-point energy, which the barrier leaves out. Every method's rate has r²SCAN's prefactor, in which any other mode within 15 cm⁻¹ of zero counts as 15. The modes are the whole cell's, at the lower cutoff. Structures and charges are r²SCAN's. A metal counts as bonded to O and to H within 2.65 and 2.45 Å for In and 3.2 and 2.9 Å for La. A bond to O is broken or made if it passes that by 0.15 Å on both sides. Coordinates are in Å from the O, the vacant site, the H or the middle of two H.", "film's_making": "The film is modelled by 6 cubic and periodic cells of 150 atoms, with no surface and no hydrogen of their own. They're fully oxidised (In at +3, La at +3), so no cation dopes them, and they have no carriers. A learned potential cooled each from a melt, at 30 K/ps from 1,900 to 700 K, at no pressure. Its cations began mixed at random, and cells so small can't show whether they would separate. r²SCAN relaxed the cells to zero pressure, though a cube keeps a shear stress, mostly of 1 to 2 GPa, and aged them: it put a vacancy (neutral, and +2) or a proton at each O, or a hydride beside each metal atom, relaxed, undid that and relaxed again, and kept forms that were over 0.04 eV lower with no O–O or metal–metal bond. A wider search can still find lower ones. A sputtered or ALD film isn't made so, and its structure may differ.", "known_errors": "A random sample of defects was repeated, across some tens of amorphous oxides of In or Sn with various other cations. At the same structures, 55 r²SCAN barriers differed in VASP by 0.04 eV (root mean square; 5% of their mean). Against the RPA at the same structures, 227 barriers differed by 14% of their mean in r²SCAN, 8% in HSE06, 7% in DD-PBE0 and 18% in HISS (root mean squares). On average r²SCAN's were 7% lower, and HISS's 7% higher. The following tests are of the same methods in amorphous In–Ga–Zn oxides, and not in this film. At 34 sites r²SCAN's search was repeated with twice the effort and another seed. Of their 50 lowest barriers, 37 stayed within 0.05 eV. The rest moved by a median of 24%, and three several-fold, mostly as the defect began in another form. At the full cutoff and with opposite finite differences, 12 hops' r²SCAN prefactors moved by 0.08 of a decade (root mean square; 20%), but the harmonic approximation itself wasn't tested. Converged again in cells eight times as large, in r²SCAN at the lower cutoff, 61 barriers moved by 0.10 eV (root mean square; 12% of their mean), and most where the defect rearranges the film widely. Nine more had saddles whose filled level lay over r²SCAN's conduction edge or within 0.3 eV of it, and at least four of those ionised. Even with their electrons kept at the defect, the nine fell by 25% on average (17% in HSE06 at those structures), and two by over 75%. ", "lab_check": "Nothing that this method gives for defects in this film has been checked against measurements. Against six measured amorphous oxides with Sn or Mg, HSE06's gaps were on average 31% too narrow, and HISS's and DD-PBE0's 12 and 15% off (root mean squares). What follows is of the same method in oxides of In, Ga and Zn alone. We found no measured barrier or rate that is known to be this defect's, so these values are unchecked. Models of films' anneals and transistors' drift that were built on like calculations have missed their tests against measurements.", "cell": {"atoms": "In50 La10 O90", "side_Å": 12.79, "film's_density_g/cm³": 6.82}, "site": "cell 5, site 84 (In3La), an O that was chosen at random, apart from its cell's others", "charges": [{"charge": "+2", "start": {"vacant_O_site_in_the_perfect_film": {"its_metals_(and_how_many_O_each_has)": "In at 2.12 Å (6 O), In at 2.25 Å (6 O), In at 2.31 Å (6 O), La at 2.59 Å (9 O)", "Bader_charge_e": -1.3, "electron's_potential_energy_over_the_mean_at_O_eV": 0.19}}, "search": "12 relaxations at neighbouring places, 19 NEBs and 18 saddles", "hops": [{"hop": "the vacancy moves", "saddles_on_the_way": 1, "film's_change": {"furthest_move": "O by 2.24 Å", "move_over_0.5_Å": "2 O", "bonds_broken": "3 In–O", "bonds_made": "5 In–O and 1 La–O"}, "saddle": {"its_unstable_mode_moves_most": "O", "moving_O's_metals": "In at 2.02 Å (5 O), In at 2.29 Å (6 O), La at 2.30 Å (8 O)", "atoms_within_3.5_Å_of_the_moving_O_xyz": "O 0.00 0.00 0.00; In 0.70 -0.42 -1.85; In -2.12 -0.81 -0.25; La -0.52 1.25 1.86; O -1.22 -1.75 1.49; O -1.09 -1.79 -1.94; In 0.71 -2.53 1.31; O 2.31 1.21 -1.67; O -2.91 0.95 0.91; O 1.38 2.67 1.43; O -0.24 0.76 -3.24; In 2.92 1.76 0.39; O 2.42 -1.56 -1.91", "imaginary_wavenumber_cm⁻¹": 120}, "end": {"metals_about_the_emptied_site": "In2La"}, "end_over_the_start_eV": {"r²SCAN": -0.57, "HSE06": -0.55, "DD-PBE0": -0.55, "HISS": -0.58}, "barrier_eV": {"r²SCAN": 0.31, "HSE06": 0.29, "DD-PBE0": 0.29, "HISS": 0.26}, "barrier's_range_across_methods": {"eV": 0.05, "percent_of_their_mean": 18}, "zero-point_change_eV": -0.01, "rates": {"100 °C": {"prefactor_THz": 6.1, "log10_of_the_rate_per_second": {"r²SCAN": 8.6, "HSE06": 8.9, "DD-PBE0": 8.9, "HISS": 9.3}, "range_in_decades": 0.7}, "250 °C": {"prefactor_THz": 6.3, "log10_of_the_rate_per_second": {"r²SCAN": 9.8, "HSE06": 10.0, "DD-PBE0": 10.0, "HISS": 10.3}, "range_in_decades": 0.5}, "400 °C": {"prefactor_THz": 6.4, "log10_of_the_rate_per_second": {"r²SCAN": 10.5, "HSE06": 10.6, "DD-PBE0": 10.6, "HISS": 10.9}, "range_in_decades": 0.4}}}, {"hop": "the vacancy moves", "saddles_on_the_way": 1, "film's_change": {"furthest_move": "O by 2.68 Å", "move_over_0.5_Å": "4 O and 1 In", "bonds_broken": "3 In–O and 2 La–O", "bonds_made": "2 In–O and 2 La–O"}, "saddle": {"its_unstable_mode_moves_most": "O", "moving_O's_metals": "In at 2.12 Å (5 O), In at 2.17 Å (5 O), In at 2.28 Å (7 O), La at 3.04 Å (7 O)", "atoms_within_3.5_Å_of_the_moving_O_xyz": "O 0.00 0.00 0.00; In 0.06 0.91 -1.92; In 1.44 -1.58 -0.37; In -0.04 -0.07 2.28; O 2.20 -0.59 1.33; O -1.52 1.98 -1.02; O -2.08 -0.65 1.74; O 1.52 -0.65 -2.26; In 2.37 1.45 0.44; La -3.02 0.15 -0.36; O 0.80 2.84 1.05; O 0.30 -3.29 -0.03; O -1.26 1.73 2.75", "imaginary_wavenumber_cm⁻¹": 113}, "end": {"metals_about_the_emptied_site": "In2La2"}, "end_over_the_start_eV": {"r²SCAN": -1.08, "HSE06": -1.11, "DD-PBE0": -1.12, "HISS": -1.22}, "barrier_eV": {"r²SCAN": 0.49, "HSE06": 0.58, "DD-PBE0": 0.58, "HISS": 0.68}, "barrier's_range_across_methods": {"eV": 0.19, "percent_of_their_mean": 32}, "zero-point_change_eV": -0.03, "rates": {"100 °C": {"prefactor_THz": 26.0, "log10_of_the_rate_per_second": {"r²SCAN": 6.8, "HSE06": 5.6, "DD-PBE0": 5.6, "HISS": 4.3}, "range_in_decades": 2.5}, "250 °C": {"prefactor_THz": 23.0, "log10_of_the_rate_per_second": {"r²SCAN": 8.6, "HSE06": 7.8, "DD-PBE0": 7.8, "HISS": 6.8}, "range_in_decades": 1.8}, "400 °C": {"prefactor_THz": 22.0, "log10_of_the_rate_per_second": {"r²SCAN": 9.7, "HSE06": 9.0, "DD-PBE0": 9.0, "HISS": 8.3}, "range_in_decades": 1.4}}}, {"hop": "the vacancy moves", "saddles_on_the_way": 1, "film's_change": {"furthest_move": "O by 1.79 Å", "move_over_0.5_Å": "4 O", "bonds_broken": "2 In–O and 2 La–O", "bonds_made": "1 In–O"}, "saddle": {"its_unstable_mode_moves_most": "O", "moving_O's_metals": "In at 2.06 Å (5 O), La at 2.44 Å (8 O), In at 2.63 Å (6 O), In at 2.63 Å (6 O)", "atoms_within_3.5_Å_of_the_moving_O_xyz": "O 0.00 0.00 0.00; In 1.34 -1.47 0.52; La -0.31 2.29 0.79; In -2.24 0.51 -1.28; In 0.59 0.70 -2.46; O -0.81 2.08 -1.59; O -1.12 -0.67 -2.77; In -2.00 -0.25 2.47; O 1.09 -1.75 2.63; O 0.97 1.45 2.91; O 0.19 -3.32 0.72", "imaginary_wavenumber_cm⁻¹": 120}, "end": {"metals_about_the_emptied_site": "In3La"}, "end_over_the_start_eV": {"r²SCAN": 0.41, "HSE06": 0.37, "DD-PBE0": 0.37, "HISS": 0.39}, "barrier_eV": {"r²SCAN": 0.57, "HSE06": 0.63, "DD-PBE0": 0.63, "HISS": 0.73}, "barrier's_range_across_methods": {"eV": 0.16, "percent_of_their_mean": 25}, "zero-point_change_eV": -0.02, "rates": {"100 °C": {"prefactor_THz": 6.6, "log10_of_the_rate_per_second": {"r²SCAN": 5.1, "HSE06": 4.3, "DD-PBE0": 4.3, "HISS": 3.0}, "range_in_decades": 2.2}, "250 °C": {"prefactor_THz": 6.1, "log10_of_the_rate_per_second": {"r²SCAN": 7.3, "HSE06": 6.7, "DD-PBE0": 6.7, "HISS": 5.8}, "range_in_decades": 1.5}, "400 °C": {"prefactor_THz": 5.9, "log10_of_the_rate_per_second": {"r²SCAN": 8.5, "HSE06": 8.0, "DD-PBE0": 8.0, "HISS": 7.3}, "range_in_decades": 1.2}}}], "notes": ["At the start, relaxing in HSE06 led to another structure, with a move of 0.6 Å, so that has no value."]}, {"charge": "0", "start": {"vacant_O_site_in_the_perfect_film": {"its_metals_(and_how_many_O_each_has)": "In at 2.12 Å (6 O), In at 2.25 Å (6 O), In at 2.31 Å (6 O), La at 2.59 Å (9 O)", "Bader_charge_e": -1.3, "electron's_potential_energy_over_the_mean_at_O_eV": 0.19}, "trapped_electrons": {"of_the_highest_filled_level": "In with 4 O has 31% (and gains 0.86 e), In with 5 O has 6% (and gains 0.16 e)", "closest_of_those_metals": "In–In at 3.41 Å, against 3.54 in the perfect film"}}, "search": "13 relaxations at neighbouring places, 11 NEBs and 12 saddles", "ionising": "It can give electrons to the conduction band. In r²SCAN the lowest such way found has its top 0.73 eV over the start. That is only an upper bound, and has no rate, since the band lies well over its true edge at this k-point.", "hops": [{"hop": "the vacancy moves", "saddles_on_the_way": 1, "film's_change": {"furthest_move": "O by 2.97 Å", "move_over_0.5_Å": "3 O and 2 In", "bonds_broken": "6 In–O and 1 La–O", "bonds_made": "3 In–O and 2 La–O"}, "saddle": {"its_unstable_mode_moves_most": "O", "moving_O's_metals": "In at 2.14 Å (5 O), In at 2.18 Å (5 O), In at 2.29 Å (7 O), La at 2.89 Å (7 O)", "atoms_within_3.5_Å_of_the_moving_O_xyz": "O 0.00 0.00 0.00; In 0.15 0.99 -1.89; In 1.54 -1.50 -0.37; In 0.03 0.03 2.29; O 2.26 -0.43 1.32; O -1.42 2.09 -0.99; O -2.04 -0.54 1.80; O 1.60 -0.56 -2.26; La -2.86 0.18 -0.36; In 2.45 1.58 0.45; O 0.88 2.96 1.07", "imaginary_wavenumber_cm⁻¹": 81}, "end": {"trapped_electrons": {"of_the_highest_filled_level": "In with 4 O has 22% (and gains 0.75 e), In with 5 O has 12% (and gains 0.32 e)", "closest_of_those_metals": "In–In at 2.84 Å, against 3.44 in the perfect film"}, "metals_about_the_emptied_site": "In2La2"}, "end_over_the_start_eV": {"r²SCAN": -1.16, "HSE06": -1.39, "DD-PBE0": -1.39, "HISS": -1.59, "HSE06, relaxed": -1.4}, "barrier_eV": {"r²SCAN": 0.55, "HSE06": 0.65, "DD-PBE0": 0.65, "HISS": 0.81, "HSE06, relaxed": 0.64}, "barrier's_range_across_methods": {"eV": 0.26, "percent_of_their_mean": 39}, "zero-point_change_eV": -0.04, "rates": {"100 °C": {"prefactor_THz": 18.0, "log10_of_the_rate_per_second": {"HSE06": 4.5, "DD-PBE0": 4.5, "HISS": 2.4, "HSE06, relaxed": 4.6}, "range_in_decades": 2.3}, "250 °C": {"prefactor_THz": 16.0, "log10_of_the_rate_per_second": {"HSE06": 6.9, "DD-PBE0": 6.9, "HISS": 5.4, "HSE06, relaxed": 7.0}, "range_in_decades": 1.6}, "400 °C": {"prefactor_THz": 15.0, "log10_of_the_rate_per_second": {"HSE06": 8.3, "DD-PBE0": 8.3, "HISS": 7.1, "HSE06, relaxed": 8.4}, "range_in_decades": 1.3}}, "notes": ["At the saddle, in r²SCAN, the highest filled level lies over the conduction edge or within 0.3 eV of it, so in a larger cell the band may take its electrons."]}], "notes": ["The search went on past any minimum in which its electrons stayed on the same two metals, or in the same lone pair of a Sn, Sb or Ge, and counted that as its own site."]}], "note_on_the_runs": "A run of rough relaxations has up to four, with the time of all and the steps of the longest.", "run_times": ["rough r²SCAN relaxations of a search, in our DFT code, 7 runs (149 atoms): 130 to 1,581 s each on 4 vCPUs (AMD EPYC, Intel Xeon).", "rough r²SCAN bands, with their saddles and descents, in our DFT code, 30 runs (149 atoms): 172 to 4,114 s each on 4 vCPUs (AMD EPYC, Intel Xeon).", "r²SCAN saddle search and single point, in our DFT code, 5 runs (149 atoms): 175 to 624 s each on 8 vCPUs (AMD EPYC, Intel Xeon).", "single points in HSE06, DD-PBE0, HISS, with the search for lower states, in our DFT code, 7 runs (149 atoms): 544 to 1,330 s each on 16 vCPUs (AMD EPYC).", "HSE06 saddle search and single point, in our DFT code, 4 runs (149 atoms): 640 to 2,108 s each on 16 vCPUs (AMD EPYC, Intel Xeon).", "r²SCAN relaxation and single point, in our DFT code, 4 runs (149 atoms): 173 to 526 s each on 8 vCPUs (AMD EPYC, Intel Xeon).", "HSE06 relaxation and single point, in our DFT code, 4 runs (149 atoms): 391 to 476 s each on 16 vCPUs (AMD EPYC).", "the whole cell's rough r²SCAN force constants, by finite differences, in our DFT code, 6 runs (149 atoms): 167 to 207 s each on one H100.", "single points in HSE06, DD-PBE0, HISS, with the search for lower states, in our DFT code (149 atoms): 1,985 s on 32 vCPUs (Intel Xeon)."]}